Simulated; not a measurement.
{"property": "ideal shear strength", "host": "Ni2Al3", "host_structure": "D5₁₃", "load": "shear on (0 0 0 1) along [-1 2 -1 0]", "series": ["Ideal strengths of D5₁₃ Ni2Al3", "The ideal strength of D5₁₃ crystals in shear on (0 0 0 1) along [-1 2 -1 0]"], "definition": "The crystal's (0 0 0 1) planes, whose normal is z, are sheared evenly towards [-1 2 -1 0], which is x, with its atoms and the other five stresses relaxed. The ideal strength is the first peak of the true stress against the engineering strain, along a path that keeps the cell's periodicity and the symmetry that the load leaves. It is an upper bound for a crystal with no defects, and real ones usually fail far below it.", "method": "r²SCAN, PBEsol and RPBE each relaxed the crystal and followed its own path, in VASP 6.6.1 (a patched build), in a cell of 5 atoms with 1,152 k-points and Methfessel–Paxton smearing of 0.2 eV. All values are from plane waves to 600 eV and the PAW datasets Ni_sv_GW and Al. Stresses were corrected for the basis's Pulay stress. An optimiser of ours relaxed whatever the load's symmetry leaves free, until what was left should change the stress by about 1% or 0.02 GPa, though a point, even the peak, can be some 6% high where the crystal is about to give way. The highest point was then nudged, within that symmetry, and relaxed again more tightly. A fall of under 2% or 0.12 GPa isn't counted as a peak. The peak is the highest calculated point, so its strain can be off by half a step, and its stress can be about 2% low. The runs had no spin, and at the highest stress a start from parallel moments found no lower state. r²SCAN's path was tested near its highest stress, and further back if it was unstable there. The test took the phonons by finite displacements (Phonopy), at the 4 wavevectors of a supercell of 20 atoms with 135 k-points, and long waves in every direction from the elastic constants under that stress. It misses instabilities at other wavevectors, and any that has healed by that strain. Wavevectors are in the conventional cell's reciprocal vectors. There is no spin–orbit coupling, zero-point motion or temperature.", "known_errors": "On the cases calculated so far, the main method missed its check against published measurements, most of them taken from abstracts or at second hand: a crystal's lowest limit in shear differed from the stress at an indenter's first pop-in by 38% (1.9 GPa) at the median of 22 crystals, and was the higher in 12, and the order was right in 83% of the pairs whose measurements differ by over 30%. In a sample of cases, a finer k-mesh with less smearing moved most peaks by under 1%, but several metals' by up to 7%. Where a curve pauses, the mesh can also decide whether that pause counts as the first peak, and so change the value severalfold. Single points in a second code, our DFT code, on the same structures gave most peak stresses within 2%, and all over 1 GPa within 6%. A metal's first slope is less certain than its peak. ", "peak_stress_GPa": {"r2SCAN": 15.6, "PBEsol": 14.3, "RPBE": 12.5}, "agreement": "The methods span 3.1 GPa, or 22% of their mean size.", "strain_at_the_peak_percent": {"r2SCAN": 19.2, "PBEsol": 18.6, "RPBE": 18.4}, "how_the_path_ends": {"r2SCAN, PBEsol and RPBE": "The stress passes through a smooth peak."}, "earlier_instability": "In r²SCAN no tested phonon or long wave is clearly unstable at a strain of 17.5%, where the stress is 98% of its highest.", "peak_stress_over_modulus_under_this_load_r2SCAN": 0.151, "unstrained_crystal": {"space_group": "P-3m1 (164)", "conventional_cell_to_which_the_indices_refer": {"r2SCAN": {"a_ang": 4.002, "c_ang": 4.86, "gamma": 120.0}, "PBEsol": {"a_ang": 4.004, "c_ang": 4.864, "gamma": 120.0}, "RPBE": {"a_ang": 4.072, "c_ang": 4.942, "gamma": 120.0}}, "modulus_under_this_load_from_the_elastic_constants_r2SCAN_GPa": 103, "the_same_from_a_parabola_through_the_path's_first_three_points_r2SCAN_GPa": 104, "structure_r2SCAN": {"cell_ang": [[-2.001, -3.466, 0.0], [4.002, 0.0, 0.0], [0.0, 0.0, 4.86]], "atoms_ang": ["Ni 2.001 -1.155 0.710", "Ni 0.000 -2.311 4.150", "Al 0.000 0.000 0.000", "Al 2.001 -1.155 3.151", "Al 0.000 -2.311 1.709"]}}, "path_r2SCAN": {"columns": ["strain_percent", "stress_GPa", "energy_meV_per_atom", "volume_change_percent", "strain_along_z_percent", "the_Al–Al_bond_that_stretches_most_ang"], "rows": ["0.0 | 0.0 | 0.0 | 0.0 | 0.0 | 2.723", "1.4 | 1.45 | 0.9 | 0.0 | 0.0 | 2.741", "3.5 | 3.58 | 5.3 | 0.1 | 0.0 | 2.769", "7.0 | 6.99 | 20.9 | 0.2 | 0.0 | 2.822", "10.5 | 10.2 | 46.3 | 0.5 | -0.1 | 2.883", "14.0 | 13.1 | 80.9 | 0.9 | -0.2 | 2.958", "17.5 | 15.3 | 123.1 | 1.3 | -0.4 | 3.067", "19.2 | 15.6 | 146.6 | 1.5 | -0.6 | 3.171", "20.1 | 15.5 | 158.4 | 1.5 | -0.8 | 3.237", "21.0 | 14.5 | 170.0 | 1.4 | -1.2 | 3.343"]}, "tests_of_stability_r2SCAN": {"columns": ["strain_percent", "lowest_phonon", "stiffness_of_the_softest_long_wave_GPa"], "rows": ["17.5 | 3.78 THz at q = (0.5, 0, 0) | 34.2"]}, "path_PBEsol_strain_percent_and_stress_GPa": "0.0 0.0; 1.4 1.35; 3.5 3.34; 7.0 6.52; 10.5 9.54; 14.0 12.2; 17.5 14.0; 18.6 14.3; 19.2 14.2; 20.1 13.8; 21.0 10.7", "path_RPBE_strain_percent_and_stress_GPa": "0.0 0.0; 1.4 1.19; 3.5 2.95; 7.0 5.78; 10.5 8.46; 14.0 10.7; 17.5 12.3; 18.4 12.5; 19.2 12.4; 20.1 11.9; 21.0 8.56", "at_the_highest_stress_r2SCAN": {"space_group": "P-1 (2)", "stresses_xx_yy_zz_yz_xz_xy_GPa_tension_positive": [-0.02, -0.02, -0.01, 0.01, 15.6, 0.0], "bonds_in_the_cell_with_their_lengths_unstrained_and_here_ang": ["1 Al–Al: 2.72 to 3.17", "2 Ni–Al: 2.52 to 2.67", "1 Ni–Ni: 2.71 to 2.87", "2 Al–Al: 2.87 to 3.02", "2 Ni–Al: 2.42 to 2.51", "2 Ni–Al: 2.44 to 2.52", "2 Ni–Al: 2.42 to 2.47", "7 more sets", "2 Ni–Al: 2.52 to 2.41", "2 Al–Al: 2.87 to 2.70", "1 Al–Al: 2.72 to 2.54"], "structure": {"cell_ang": [[-1.98, -3.523, 0.0], [4.02, 0.0, 0.0], [0.936, 0.119, 4.832]], "atoms_ang": ["Ni 2.107 -1.165 0.719", "Ni 0.868 -2.239 4.112", "Al 0.000 0.000 0.000", "Al 2.715 -1.024 3.156", "Al 0.260 -2.380 1.676"]}}, "run_times": ["r²SCAN relaxation of the crystal, in VASP (5 atoms): 418 s on 32 vCPUs (AMD EPYC).", "r²SCAN relaxations along the path, in VASP, 3 runs (5 atoms): 797 to 1,340 s each on 32 vCPUs (AMD EPYC, Intel Xeon).", "r²SCAN single point at the peak, and a trial of moments, in VASP (5 atoms): 470 s on 32 vCPUs (AMD EPYC).", "r²SCAN phonons and stiffness of the unstrained crystal, in VASP (30 atoms): 4,921 s on 32 vCPUs (AMD EPYC).", "r²SCAN phonons and stiffness of the strained crystal, in VASP (20 atoms): 12,697 s on 32 vCPUs (AMD EPYC).", "PBEsol relaxation of the crystal, in VASP (5 atoms): 74 s on 32 vCPUs (AMD EPYC).", "PBEsol relaxations along the path, in VASP, 2 runs (5 atoms): 659 to 1,380 s each on 32 vCPUs (AMD EPYC, Intel Xeon).", "RPBE relaxation of the crystal, in VASP (5 atoms): 88 s on 32 vCPUs (AMD EPYC).", "RPBE relaxations along the path, in VASP, 2 runs (5 atoms): 322 to 1,235 s each on 32 vCPUs (AMD EPYC, Intel Xeon)."]}